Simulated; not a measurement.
{"property": "how strain changes a point defect's energies", "host": "zircon-type HfSiO4", "formula": "HfSiO4", "defect": "F on a site of O paired with a vacancy of O", "symbol": "F_O–v_O", "method": "Plane-wave PAW DFT, in a supercell of 180 sites with one k-point away from Γ, Gaussian smearing of 0.01 eV and no symmetry, at 0 K and without vibrations, dispersion or spin–orbit coupling. Each charge starts from its own lowest site, structure and spin, which a search of many sites, rebonded shapes and random moves had found in r²SCAN and HSE06, without strain and with an older build. HSE06 relaxed the atoms to 0.005 eV/Å without strain, and to 0.01 at each strain of the series. DD-r²SCAN and r²SCAN each moved the atoms again, without strain. Each method has its own lattice and elastic constants, and its cutoff's middle is 510 eV in HSE06, 570 eV in DD-r²SCAN and 570 eV in r²SCAN. DD-r²SCAN is a dielectric-dependent global hybrid on r²SCAN, whose 26.9% of exact exchange is the inverse of r²SCAN's optical permittivity. Each relaxed cell was searched for lower electronic states. A strained one starts from the unstrained structure and magnetic order, so another form may come lower under strain. Dipoles come from the stress less the perfect supercell's, averaged over the defect's own symmetry. Charged formation energies have Kumagai and Oba's correction, with r²SCAN's static permittivity and its slope in the strain. Their dipoles take the band edge's own slope, in place of the program's estimated offset.", "known_error": "Against measurements, and as a share of their mean size, HSE06 missed the volumes of 12 dopants in Si, Ge, GaAs and diamond by 20% on average, the pressure shifts of 16 levels in Si, Ge, GaAs and InP by 19%, and the traceless dipoles of 6 defects in Si and diamond by 26%, with every clear sign right. Most of those levels' shifts are largely the band's own. No other host was checked, and so no oxide or nitride.", "definitions": "Strain and stress are positive in tension. The conventional cell's a lies along x and its b in the plane of x and y, and tensors are listed as xx, yy, zz, yz, xz and xy. The elastic dipole is minus the formation energy's slope in the strain, with the atoms' chemical potentials fixed. The relaxation volume is that energy's slope in the pressure, where 1 Å³ is 6.24 meV/GPa. It's the crystal's change of volume at a fixed number of sites. An atom's listed neighbours are only its nearest, and may leave out bonds that are over about a tenth longer. So these volumes and the series leave out the new site that a vacancy's atom may take elsewhere, which its formation volume and enthalpy would include. A charged defect's values depend on where its electrons go, and have the Fermi level tied to the valence band's top unless they name the conduction band. Where a strain splits either edge, dipoles and slopes take its mean, while the series takes the highest valence state and the lowest conduction one. Under biaxial strain the crystal is a film on the named plane with a free face, and under uniaxial stress a bar along the named direction with free sides, both by linear elasticity. Slopes are for the printed orientation under each equivalent plane or direction. The series takes at each sign the one that lowers the energy most, as if the defect could turn. Each charge is oriented and turned by itself, so the difference of two charges' printed slopes needn't be a level's. The values hold only for the printed form and its copies under the host's symmetry. Any form on an unlike site or along an unlike bond wasn't strained, though it can lie close in energy and have slopes of the other sign.", "notes": ["By the search it can also take the charge -3 and -2, at which it wasn't strained."], "host_crystal": {"space_group": "I4_1/amd", "a_b_c_Å": {"HSE06": [6.591, 6.591, 5.958], "DD-r²SCAN": [6.552, 6.552, 5.937], "r²SCAN": [6.581, 6.581, 5.971]}, "volume_per_atom_Å3": {"HSE06": 10.78, "DD-r²SCAN": 10.62, "r²SCAN": 10.78}, "bulk_modulus_GPa": {"HSE06": 231, "DD-r²SCAN": 248, "r²SCAN": 235}, "elastic_constants_in_HSE06_GPa": {"C11": 438, "C12": 66, "C13": 155, "C33": 507, "C44": 116, "C66": 53}, "band_gap_eV": {"HSE06": 7.24, "DD-r²SCAN": 8.67, "r²SCAN": 5.99}, "gap_under_pressure_meV_per_GPa": {"HSE06": 24.6, "DD-r²SCAN": 24.3, "r²SCAN": 24.8}, "dipole_to_add_per_unit_charge_for_the_conduction_band_in_HSE06_eV": [5.8, 5.8, 5.3, 0.0, 0.0, 0.0]}, "states": [{"charge": 3, "net_spin_μB": 0, "structure_in_HSE06": {"point_group_within_0.1_Å": "1", "in_words": "One F has 2 Hf at 2.10 to 2.20 Å and 1 O at 2.40 Å, and lies on a site of O, which in the perfect crystal has 3 neighbours at a mean 2.00 Å. One Si lies between the sites, with 4 O at 1.58 to 1.69 Å. A site of Si, which in the perfect crystal has 4 neighbours at a mean 1.62 Å, is empty, with 2 O at 1.69 to 1.71 Å and 1 F at 1.72 Å from its middle. A site of O, which in the perfect crystal has 3 neighbours at a mean 2.00 Å, is empty, with 2 Hf at 2.31 to 2.42 Å from its middle. The host's other largest moves are O by 0.45 Å and O by 0.44 Å.", "nearest_atoms_Å": ["Si 1.25 -1.25 0.04", "F -1.25 0.02 -1.15", "O 1.28 -0.16 -1.11", "O 0.17 -1.21 1.19", "O 1.19 -2.86 -0.47", "O 2.87 -1.21 0.55", "Hf -3.32 -0.01 -1.49", "Hf -0.03 0.01 -2.98", "Hf 0.01 3.49 1.50", "O -2.09 0.00 -3.40", "Hf -0.01 -0.10 3.13"]}, "Bader_charges_and_volumes_in_HSE06": "F -0.78 e and 13.2 Å³; Si +3.29 e and 2.8 Å³; the perfect host's Hf +2.85 e and 9.4 Å³; the perfect host's O -1.54 e and 13.1 Å³; the perfect host's Si +3.30 e and 2.8 Å³", "elastic_dipole_eV": {"HSE06": [3.7, 11.3, 8.0, -5.8, -2.4, 1.1], "DD-r²SCAN": [3.6, 11.5, 7.5, -6.1, -2.6, 1.3], "r²SCAN": [3.5, 10.8, 7.2, -5.7, -2.3, 1.2]}, "relaxation_volume_Å3": {"HSE06": 5.3, "DD-r²SCAN": 4.9, "r²SCAN": 4.9}, "relaxation_volume_with_the_Fermi_level_at_the_conduction_band_Å3": {"HSE06": 17.1, "DD-r²SCAN": 16.5, "r²SCAN": 16.8}, "slopes_of_the_formation_energy": {"meV_per_%_of_biaxial_strain": {"(0 0 1)": {"HSE06": -100, "DD-r²SCAN": -105, "r²SCAN": -98}}, "meV_per_%_of_strain_under_uniaxial_stress": {"[1 0 0]": {"HSE06": -8, "DD-r²SCAN": -8, "r²SCAN": -8}, "[0 1 0]": {"HSE06": -88, "DD-r²SCAN": -91, "r²SCAN": -85}}}}, {"charge": 1, "net_spin_μB": 0, "structure_in_HSE06": {"point_group_within_0.1_Å": "1", "in_words": "One F has 1 Si at 1.78 Å, 1 Hf at 2.26 Å and 1 Hf at 2.47 Å, and lies 0.16 Å from a site of O, which in the perfect crystal has 3 neighbours at a mean 2.00 Å. A site of O, which in the perfect crystal has 3 neighbours at a mean 2.00 Å, is empty, with 1 Si at 1.31 Å, 1 Hf at 2.15 Å and 1 Hf at 2.34 Å from its middle. The host's other largest moves are Si by 0.36 Å.", "nearest_atoms_Å": ["F 0.61 -0.58 -1.00", "Si -0.76 -0.38 0.12", "Hf -0.61 2.69 1.39", "Hf 2.80 -0.64 -1.55", "Hf -0.61 -0.68 2.97", "Hf -0.67 -0.63 -3.11"]}, "Bader_charges_and_volumes_in_HSE06": "F -0.88 e and 11.8 Å³", "elastic_dipole_eV": {"HSE06": [-0.3, -6.9, -4.9, -2.3, 0.9, 0.0], "DD-r²SCAN": [-0.6, -7.5, -5.3, -2.6, 0.9, -0.1], "r²SCAN": [-0.5, -7.1, -5.2, -2.5, 0.8, -0.1]}, "relaxation_volume_Å3": {"HSE06": -2.7, "DD-r²SCAN": -2.8, "r²SCAN": -2.8}, "relaxation_volume_with_the_Fermi_level_at_the_conduction_band_Å3": {"HSE06": 1.2, "DD-r²SCAN": 1.1, "r²SCAN": 1.2}, "slopes_of_the_formation_energy": {"meV_per_%_of_biaxial_strain": {"(0 0 1)": {"HSE06": 42, "DD-r²SCAN": 48, "r²SCAN": 44}}, "meV_per_%_of_strain_under_uniaxial_stress": {"[1 0 0]": {"HSE06": -14, "DD-r²SCAN": -14, "r²SCAN": -14}, "[0 1 0]": {"HSE06": 55, "DD-r²SCAN": 59, "r²SCAN": 55}}}}, {"charge": -1, "net_spin_μB": 0, "structure_in_HSE06": {"point_group_within_0.1_Å": "m", "in_words": "One F has 1 Hf at 2.05 Å, 1 Hf at 2.21 Å and 1 O at 2.38 Å, and lies 0.15 Å from a site of O, which in the perfect crystal has 3 neighbours at a mean 2.00 Å. A site of O, which in the perfect crystal has 3 neighbours at a mean 2.00 Å, is empty, with 1 Si at 1.21 Å and 2 Hf at 2.14 to 2.21 Å from its middle. The host's other largest moves are Si by 0.93 Å, O by 0.31 Å and O by 0.31 Å.", "nearest_atoms_Å": ["F 0.00 1.28 -0.04", "Si 0.00 -0.99 1.22", "Hf 0.00 3.30 -0.41", "Hf 0.00 -3.38 -0.31", "Hf 0.00 -0.04 -1.81", "O -0.01 2.04 -2.29", "O 1.29 -3.65 1.54", "O -1.30 -3.65 1.54"]}, "Bader_charges_and_volumes_in_HSE06": "F -0.80 e and 12.1 Å³", "elastic_dipole_eV": {"HSE06": [-1.1, 3.1, -2.8, -1.2, 0.0, 0.0], "DD-r²SCAN": [-1.7, 3.4, -5.4, -3.0, 0.0, 0.0], "r²SCAN": [-1.1, 2.8, -3.8, -1.9, 0.0, 0.0]}, "relaxation_volume_Å3": {"HSE06": 0.1, "DD-r²SCAN": -0.4, "r²SCAN": -0.2}, "relaxation_volume_with_the_Fermi_level_at_the_conduction_band_Å3": {"HSE06": -3.8, "DD-r²SCAN": -4.3, "r²SCAN": -4.1}, "slopes_of_the_formation_energy": {"meV_per_%_of_biaxial_strain": {"(0 0 1)": {"HSE06": -37, "DD-r²SCAN": -49, "r²SCAN": -40}}, "meV_per_%_of_strain_under_uniaxial_stress": {"[1 0 0]": {"HSE06": 5, "DD-r²SCAN": 4, "r²SCAN": 1}, "[0 1 0]": {"HSE06": -40, "DD-r²SCAN": -50, "r²SCAN": -40}}}}], "levels": [{"transition": "(+3/+1)", "above_the_valence_band_eV": {"HSE06": 3.26, "DD-r²SCAN": 3.98, "r²SCAN": 2.35}, "growth_of_its_distance_from_the_valence_band_meV_per_GPa": {"HSE06": -25, "DD-r²SCAN": -24, "r²SCAN": -24}, "growth_of_its_distance_from_the_conduction_band_meV_per_GPa": {"HSE06": 49, "DD-r²SCAN": 48, "r²SCAN": 49}}, {"transition": "(+1/-1)", "notes": ["These charges' lowest forms are different centres, on unlike sites, along unlike axes or with their parts exchanged. So this level and its shifts hold only if the defect can move from one to the other."], "above_the_valence_band_eV": {"HSE06": 5.62, "DD-r²SCAN": 6.52, "r²SCAN": 4.76}, "growth_of_its_distance_from_the_valence_band_meV_per_GPa": {"HSE06": 9, "DD-r²SCAN": 7, "r²SCAN": 8}, "growth_of_its_distance_from_the_conduction_band_meV_per_GPa": {"HSE06": 16, "DD-r²SCAN": 17, "r²SCAN": 17}}], "agreement_of_the_methods": "Each of the defect's volumes and slopes has 3 methods. Of the 17 that aren't close to zero, they agree on every sign, and their range is a median 7% of the largest size. They agree on the order of the charges' volumes.", "series_in_HSE06": {"hydrostatic_pressure": {"volume_change_%": [-1.5, 0.0, 1.5], "pressure_GPa": [3.61, 0.0, -3.33], "band_gap_eV": [7.323, 7.238, 7.152], "charge_+3": {"change_in_formation_energy_meV": [112, 0, -122], "the_same_at_the_conduction_band_meV": [366, 0, -382], "mean_distance_from_F_to_its_2_nearest_Hf_Å": [2.145, 2.148, 2.152], "mean_distance_from_an_empty_site_of_O_to_its_neighbours_less_any_that_has_left_its_site_Å": [2.346, 2.368, 2.391]}, "charge_+1": {"change_in_formation_energy_meV": [-64, 0, 52], "the_same_at_the_conduction_band_meV": [20, 0, -35], "mean_distance_from_F_to_its_1_nearest_Si_Å": [1.773, 1.78, 1.786], "mean_distance_from_an_empty_site_of_O_to_its_neighbours_Å": [1.912, 1.932, 1.952]}, "charge_-1": {"change_in_formation_energy_meV": [-12, 0, -15], "mean_distance_from_F_to_its_2_nearest_Hf_Å": [2.131, 2.133, 2.136], "mean_distance_from_an_empty_site_of_O_to_its_neighbours_Å": [1.823, 1.855, 1.893]}, "(+3/+1)_above_the_valence_band_eV": [3.176, 3.264, 3.351], "(+1/-1)_between_different_centres_above_the_valence_band_eV": [5.648, 5.622, 5.589]}, "biaxial_strain_on_(0 0 1)": {"strain_%": [-2.0, -1.0, 0.0, 1.0, 2.0], "stress_GPa": [-9.11, -4.33, 0.0, 3.88, 7.31], "volume_change_per_unit_strain": 1.39, "band_gap_eV": [7.374, 7.32, 7.238, 7.15, 7.062], "rise_of_the_valence_top_beyond_its_mean_slope_meV": [-2, 1, 0, 5, 11], "charge_+3": {"change_in_formation_energy_meV": [164, 100, 0, -98, -203], "the_same_at_the_conduction_band_meV": [571, 345, 0, -363, -732], "mean_distance_from_F_to_its_2_nearest_Hf_Å": [2.141, 2.144, 2.148, 2.153, 2.158], "mean_distance_from_an_empty_site_of_O_to_its_neighbours_less_any_that_has_left_its_site_Å": [2.333, 2.351, 2.368, 2.385, 2.402]}, "charge_+1": {"change_in_formation_energy_meV": [-138, -53, 0, 34, 46], "the_same_at_the_conduction_band_meV": [-2, 29, 0, -54, -130], "mean_distance_from_F_to_its_1_nearest_Si_Å": [1.775, 1.778, 1.78, 1.779, 1.776], "mean_distance_from_an_empty_site_of_O_to_its_neighbours_Å": [1.898, 1.914, 1.932, 1.95, 1.969]}, "charge_-1": {"change_in_formation_energy_meV": [17, 20, 0, -55, -159], "mean_distance_from_F_to_its_2_nearest_Hf_Å": [2.127, 2.13, 2.133, 2.135, 2.133], "mean_distance_from_an_empty_site_of_O_to_its_neighbours_Å": [1.856, 1.852, 1.855, 1.847, 1.826]}, "(+3/+1)_above_the_valence_band_eV": [3.114, 3.188, 3.264, 3.33, 3.389], "(+1/-1)_between_different_centres_above_the_valence_band_eV": [5.7, 5.658, 5.622, 5.578, 5.519]}, "uniaxial_stress_along_[1 0 0]_unless_another_is_named": {"strain_%": [-1.0, 0.0, 1.0], "stress_GPa": [-4.05, 0.0, 3.74], "volume_change_per_unit_strain": 0.66, "band_gap_eV": [7.277, 7.238, 7.197], "charge_+3": {"direction": ["[1 0 0]", null, "[0 1 0]"], "change_in_formation_energy_meV": [2, 0, -96], "the_same_at_the_conduction_band_meV": [118, 0, -220], "mean_distance_from_F_to_its_2_nearest_Hf_Å": [2.14, 2.148, 2.145], "mean_distance_from_an_empty_site_of_O_to_its_neighbours_less_any_that_has_left_its_site_Å": [2.376, 2.368, 2.393]}, "charge_+1": {"direction": ["[0 1 0]", null, "[1 0 0]"], "change_in_formation_energy_meV": [-62, 0, -16], "the_same_at_the_conduction_band_meV": [-23, 0, -58], "mean_distance_from_F_to_its_1_nearest_Si_Å": [1.775, 1.78, 1.775], "mean_distance_from_an_empty_site_of_O_to_its_neighbours_Å": [1.912, 1.932, 1.928]}, "charge_-1": {"direction": ["[1 0 0]", null, "[0 1 0]"], "change_in_formation_energy_meV": [-7, 0, -53], "mean_distance_from_F_to_its_2_nearest_Hf_Å": [2.136, 2.133, 2.138], "mean_distance_from_an_empty_site_of_O_to_its_neighbours_Å": [1.86, 1.855, 1.846]}, "(+3/+1)_above_the_valence_band_eV": [3.232, 3.264, 3.304], "(+1/-1)_between_different_centres_above_the_valence_band_eV": [5.65, 5.622, 5.604]}}, "run_times": ["HSE06 relaxation and search for lower states of the perfect supercell, in the DFT code (180 atoms): 38 s on one H200.", "HSE06 relaxation and search for lower states, in the DFT code, 3 runs (179 atoms): 45 to 56 s each on one H100.", "HSE06 relaxations and searches for lower states under strain of the perfect supercell, in the DFT code, 4 runs (180 atoms): 69 to 143 s each on one H200.", "HSE06 relaxations and searches for lower states under strain, in the DFT code, 3 runs (179 atoms): 272 to 371 s each on one H100.", "DD-r²SCAN relaxation and search for lower states of the perfect supercell, in the DFT code (180 atoms): 55 s on one H200.", "DD-r²SCAN relaxation and search for lower states, in the DFT code, 3 runs (179 atoms): 66 to 80 s each on one H100.", "r²SCAN relaxation and search for lower states of the perfect supercell, in the DFT code (180 atoms): 201 s on 16 vCPUs (AMD EPYC).", "r²SCAN relaxation and search for lower states, in the DFT code, 3 runs (179 atoms): 288 to 993 s each on 16 vCPUs (Intel Xeon)."]}